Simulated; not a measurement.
{"series": "Pairs of Zn on a site of Si with a defect on a site of Si in silicon, at the charge +1", "what_changes": "the partner", "about": "These values are gathered from the members' own records, and the series may have further members that aren't given here. A pair of members is compared in the methods that have both. The methods disagree on it if two put it in opposite orders, each by more than any stated margin, and it's otherwise too close to tell if one is within that margin. Signs are counted likewise. A percentage is null where the mean size is within the margin. Agreement between methods doesn't show that they're right.", "quantities": [{"quantity": "the relaxation volume with the Fermi level tied to the conduction band's edge, in Å³", "methods_and_checks": ["Plane-wave PAW DFT, from supercells' stresses, with each method on its own lattice. Against measurements, and as a share of their mean size, HSE06 missed the volumes of 12 dopants in Si, Ge, GaAs and diamond by 20% on average, the pressure shifts of 16 levels in Si, Ge, GaAs and InP by 19%, and the traceless dipoles of 6 defects in Si and diamond by 26%, with every clear sign right. Most of those levels' shifts are largely the band's own. No other host was checked, and so no oxide or nitride."], "members": [{"member": "As on a site of Si", "HSE06": 3.0, "DD-r²SCAN": 2.0, "r²SCAN": 1.6}, {"member": "S on a site of Si", "HSE06": -0.8, "DD-r²SCAN": -1.5, "r²SCAN": -1.8}, {"member": "Se on a site of Si", "HSE06": 4.7, "DD-r²SCAN": 4.0, "r²SCAN": 3.8}, {"member": "Te on a site of Si", "HSE06": 12.4, "DD-r²SCAN": 11.9, "r²SCAN": 11.7}], "agreement": {"margin": 0.7, "all methods": {"on_each_member's_sign": {"agree": 4, "disagree": 0}, "on_each_pair's_order": {"agree": 6, "disagree": 0}}, "DD-r²SCAN against HSE06": {"on_each_member's_sign": {"agree": 4, "disagree": 0}, "on_each_pair's_order": {"agree": 6, "disagree": 0}, "mean_difference": -0.725, "mean_absolute_difference_as_percent_of_the_mean_size": 13.9, "mean_absolute_difference_in_changes_between_members_as_percent_of_their_mean_size": 3.6}, "r²SCAN against HSE06": {"on_each_member's_sign": {"agree": 4, "disagree": 0}, "on_each_pair's_order": {"agree": 6, "disagree": 0}, "mean_difference": -1.0, "mean_absolute_difference_as_percent_of_the_mean_size": 19.1, "mean_absolute_difference_in_changes_between_members_as_percent_of_their_mean_size": 5.3}}}]}